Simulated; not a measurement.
{"formula": "K2HfTeSe2", "space_group": "Cmcm", "property": "orbital make-up of the electronic states", "method": {"name": "r²SCAN+rVV10, with Löwdin's projections of the states", "program": "our DFT code", "known_error": "In our tests on 61 crystals, our DFT code and VASP agreed within 0.05 eV on a centre and 1 point on a share nine times in ten, but another choice of orbitals often changes a share by 10 to 60% of itself, and typically moves a centre by 0.1 eV, or by 0.3 for an early metal's d and 0.7 for a metal's p."}, "notes": ["Our DFT code projects the states on free atoms' orbitals, made orthogonal by Löwdin's method, and our own script averages over energy, so counts and shares are approximate.", "A shell's centre is the mean energy of the middle 80% of its filled states, over all its element's atoms, and its marks are the means around their 10% and 90% points. Its count includes its share of the bonds, so a formally empty shell has one too.", "Energies are from the valence-band top, and states are counted down to −17 eV. A shell may have gaps between its marks, so its centre is a mean and needn't be a level. Weight in a distant band can pull a mark far out, and the centre too.", "The shares of the highest filled and the lowest empty state are means over any states that are degenerate with them. Those within 0.3 eV can differ, since a flatter band nearby can outweigh that state.", "The rest of the states lies in shells that aren't named, such as most elements' outer s, or in no orbital, as between the atoms. Most metals' empty p shells aren't projected on, so their neighbours' counts and shares take in part of that weight.", "These states are calculated without spin–orbit coupling, which would split Hf 5d, Se 4p and Te 5p.", "The remaining notes are on the crystal's structure and ground state.", "The gap in r²SCAN+rVV10 is typically 20 to 30% too narrow, by our tests."], "values": {"filled_shells": {"K 3p": {"electrons_per_atom": 6.0, "centre_eV": -14.03, "lower_mark_eV": -14.2, "upper_mark_eV": -14.0}, "Hf 5d": {"electrons_per_atom": 2.8, "centre_eV": null, "lower_mark_eV": null, "upper_mark_eV": -1.1}, "Te 5s": {"electrons_per_atom": 1.8, "centre_eV": -9.89, "lower_mark_eV": -10.0, "upper_mark_eV": -9.3}, "Te 5p": {"electrons_per_atom": 4.8, "centre_eV": -1.34, "lower_mark_eV": -2.4, "upper_mark_eV": -0.5}, "Se 4p": {"electrons_per_atom": 4.8, "centre_eV": -2.46, "lower_mark_eV": -3.9, "upper_mark_eV": -0.9}}, "shares_within_0.3_eV_of_the_valence_band_top_percent": {"Te 5p": 68, "Se 4p": 27, "Hf 5d": 3, "the rest": 2}, "shares_within_0.3_eV_of_the_conduction_band_bottom_percent": {"Hf 5d": 77, "Se 4p": 9, "Te 5p": 1, "the rest": 12}, "shares_of_the_highest_filled_state_percent": {"Te 5p": 67, "Se 4p": 30, "Hf 5d": 1, "the rest": 2}, "shares_of_the_lowest_empty_state_percent": {"Hf 5d": 78, "Se 4p": 7, "Te 5p": 1, "the rest": 14}}, "structure": {"cell": {"a": 12.028, "b": 9.294, "c": 7.048}, "sites": [["K", "8g", 0.1653, 0.1837, 0.25], ["Hf", "4c", 0, 0.5779, 0.25], ["Te", "4c", 0, 0.8655, 0.25], ["Se", "8e", 0.35, 0, 0]], "relaxed_in": "r²SCAN+rVV10", "starting_structure": "a guess, made by putting other elements into another crystal's structure, and relaxing or resizing it with learned potentials"}, "ground_state": {"method": "r²SCAN+rVV10", "program": "our DFT code", "energy_above_hull_meV_per_atom": 0, "magnetic_order": "none"}, "notes_on_the_results": {"notes": ["Part of Hf 5d lies far down, among the s bands, which pull its lower mark down to −9.2 eV, and can pull its centre too, which comes out at −2.85 eV, so neither is given as a value.", "The highest energy at which K 3p holds most of the states is −13.95 eV, and the next band begins 0.70 eV above that.", "The remaining notes are on the crystal's structure and ground state.", "The crystal's relaxation began in space group C2/c with 12 atoms in the primitive cell, and ended within 0.03 Å of the higher symmetry of space group Cmcm."]}, "run_times": {"this_property": ["Our DFT code, r²SCAN+rVV10 single point with density of states (12 atoms, 4×4×4 k-mesh, 8×8×8 k-mesh for the density of states): 41 s on 16 vCPUs (AMD EPYC)."]}}